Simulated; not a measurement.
{"series": "Adsorption of the compounds MCl4 on Ru(0001), with a full layer of H in fcc hollows", "what_changes": "the central atom M", "about": "These values are gathered from the members' own records, and the series may have further members that aren't given here. A pair of members is compared in the methods that have both. The methods disagree on it if two put it in opposite orders, each by more than any stated margin, and it's otherwise too close to tell if one is within that margin. Signs are counted likewise. A percentage is null where the mean size is within the margin. Agreement between methods doesn't show that they're right.", "quantities": [{"quantity": "adsorption energy, in eV", "methods_and_checks": ["Plane-wave PAW DFT, with one adsorbate in a periodic slab's cell. A learned potential proposed the poses, r²SCAN+rVV10 relaxed the best, and the other functionals took its lowest structure, which they relaxed again on metals and left as it was elsewhere, so another form may be lower in them. Each value is for the lowest structure found in which the adsorbate stays whole, counted from the clean slab and the free adsorbate, and is negative for binding. A member that reacted in every start, or in effect in its lowest structure, is missing. Reactions weren't searched for and no barrier was calculated, so a member with no remark on a lower product may be only metastable too. Members can also differ in their cell, as each one's coverage shows, and unlike surfaces in their slab's thickness and in how fully they're ended."], "members": [{"member": "SiCl4", "note": "1.0 per nm²; no bond to the surface; its class is unchecked against measurements", "r²SCAN+rVV10": -0.44, "rev-vdW-DF2": -0.37, "vdW-DF2": -0.37}, {"member": "TiCl4", "note": "1.0 per nm²; no bond to the surface; its class is unchecked against measurements", "r²SCAN+rVV10": -0.49, "rev-vdW-DF2": -0.4, "vdW-DF2": -0.41}, {"member": "GeCl4", "note": "1.0 per nm²; no bond to the surface; its class is unchecked against measurements", "r²SCAN+rVV10": -0.46, "rev-vdW-DF2": -0.38, "vdW-DF2": -0.39}, {"member": "ZrCl4", "note": "1.0 per nm²; no bond to the surface; its class is unchecked against measurements", "r²SCAN+rVV10": -0.51, "rev-vdW-DF2": -0.41, "vdW-DF2": -0.42}, {"member": "SnCl4", "note": "1.0 per nm²; no bond to the surface; its class is unchecked against measurements", "r²SCAN+rVV10": -0.49, "rev-vdW-DF2": -0.4, "vdW-DF2": -0.42}, {"member": "HfCl4", "note": "1.0 per nm²; no bond to the surface; its class is unchecked against measurements", "r²SCAN+rVV10": -0.5, "rev-vdW-DF2": -0.41, "vdW-DF2": -0.41}], "agreement": {"margin": 0.05, "all methods": {"on_each_member's_sign": {"agree": 6, "disagree": 0}, "on_each_pair's_order": {"agree": 0, "disagree": 0, "too_close_to_tell": 15}}, "rev-vdW-DF2 against r²SCAN+rVV10": {"on_each_member's_sign": {"agree": 6, "disagree": 0}, "on_each_pair's_order": {"agree": 0, "disagree": 0, "too_close_to_tell": 15}, "mean_difference": 0.0867, "mean_absolute_difference_as_percent_of_the_mean_size": 18.0, "mean_absolute_difference_in_changes_between_members_as_percent_of_their_mean_size": null}, "vdW-DF2 against r²SCAN+rVV10": {"on_each_member's_sign": {"agree": 6, "disagree": 0}, "on_each_pair's_order": {"agree": 0, "disagree": 0, "too_close_to_tell": 15}, "mean_difference": 0.0783, "mean_absolute_difference_as_percent_of_the_mean_size": 16.3, "mean_absolute_difference_in_changes_between_members_as_percent_of_their_mean_size": null}}}]}